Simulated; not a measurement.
{"subject": "Diffusion of Sn along the Σ11 (113)[1-10] symmetric tilt boundary of Ir (fcc)", "series": ["Solutes and the host's own atoms diffusing along the Σ11 (113)[1-10] symmetric tilt boundary of Ir (fcc), in which the moving element changes", "Diffusion of Sn along grain boundaries of Ir (fcc), in which the boundary changes", "Diffusion of Sn along the Σ11 (113)[1-10] symmetric tilt boundary of metals, in which the host changes"], "method": "Plane-wave PAW r²SCAN, at a cutoff of 570 eV, with no spin–orbit coupling, zero-point energy, tunnelling or entropy. The periodic cell has 154 sites and one defect, 9.0 Å from its images. Its size is fixed, as are the atoms at its second boundary, 12.9 Å away. The perfect crystal's cell has 108 sites, and meshes that are about as dense. A learned potential proposed the defect's forms and the hops between them, some of several atoms at once, within about 4.5 Å of the boundary. An optimiser of ours then relaxed on r²SCAN's forces the forms that might be lowest, and the forms and saddles of the lowest routes, aiming at 0.03 eV/Å, on 4 k-points and with a Gaussian smearing of 0.25 eV. Those runs had no spin. It passed by those of the host's hops that the potential, corrected by the case's DFT results, put about 0.3 eV or more under their route's top. Hops in which atoms pass from site to site in a ring round the cell were left out. Each relaxed hop was traced from end to end, in steps that move no atom by more than about 1 Å, so a short one may have no points but its ends and its top. No frequencies were calculated. Each energy is a single point on 28 k-points, with a search for lower electronic states, extrapolated from a smearing of 0.15 eV. There the program solves a few k-points and interpolates to the rest, and the search's trials take a coarser mesh. The other methods are such single points on r²SCAN's deciding structures, on 28 k-points, scaled to their own volume of Ir: PBEsol (330 eV, lengths × 0.9959) and RPBE (330 eV, lengths × 1.011). Lengths, charges and moments are r²SCAN's. A route is a chain of hops that carries Sn on without end, at least partly along the named direction, and its migration barrier is its highest point over that defect's lowest form. A guest and its vacancy or extra atom travel together, within about half the cell's width, so routes on which they part are left out. Each activation energy counts from the lowest state in its own cell, so where the boundary binds the mover it can have a higher one than the crystal and still carry more. An activation energy adds the cost of forming that defect from the lowest state of Sn in the same cell, with the host's atoms taken from or given to the perfect crystal.", "known_errors": "In random cases without a gap, a second search, twice as hard and on another potential, changed the easiest direction's value by 0.03 eV on average (2% of the mean value), and by over 0.1 eV in 4 of 32, and the other direction's by 0.02 eV on average (1% of the mean value), and by over 0.1 eV in 3 of 32. In tests, mostly of metals' grain boundaries, a new search in a cell of about twice the area changed the easiest direction's value by 0.15 eV on average (8% of the mean value), and by over 0.1 eV in 7 of 12, and the other direction's by 0.13 eV on average (6% of the mean value), and by over 0.1 eV in 3 of 11. One ordered boundary or interface at 0 K isn't a real one, which is more disordered and has many routes.", "lab_check": "This sort missed its lab check, of activation energies in metals. Differences between guests in one metal were off by 0.41 eV, or 148% of their measured size. Differences between metals' self-diffusion were off by 0.50 eV, or 54% of their measured size. Most guests' measurements are of the triple product, which includes segregation, and were compared with the route's top over the guest in the perfect crystal. The median of three of our higher-energy boundaries stood for a polycrystal. Each was taken in its easiest direction, though a real polycrystal needs the harder ones too.", "clean_boundary": {"method": "r²SCAN", "crystal": "fcc", "sigma": 11, "disorientation_deg": 50.48, "energy_J_m2": 0.605, "excess_volume_A": 0.13, "work_of_separation_J_m2": 5.66, "roomiest_hole_radius_A": 2.08, "roomiest_hole_radius_in_the_bulk_A": 1.92, "repeat_in_coincidence_cells": 1, "found_by": "A search of 2,755 trials on interatomic potentials, ranked by the learned PET-MAD, varied the grains' slide, the boundary's number of atoms and its repeat, at the crystal's composition. r²SCAN relaxed the lowest candidates, and this is the lowest of those that ended soundly, or the simplest that ties with it."}, "in_the_perfect_crystal": [{"defect": "Sn on a site", "searched": {"PET-MAD": {"starts": 5, "forms": 1}, "r²SCAN": {"forms": 1}}, "forms": [{"form": "A", "Sn": {"neighbours_A": {"Ir": [2.76, 2.76, 2.76, 2.76, 2.76, 2.76, 2.76, 2.76, 2.76, 2.76, 2.76, 2.76]}, "next_atom_beyond_those_A": 3.84, "Voronoi_volume_A3": 14.9, "from_the_nearest_Ir_site_A": 0.0, "Bader_charge_e": 1.2}, "over_the_lowest_form_eV": {"r²SCAN": 0.0}}], "lowest_form_over_the_lowest_state_of_Sn_here_eV": {"r²SCAN": 0.0, "PBEsol": 0.0, "RPBE": 0.0}}, {"defect": "Sn in place of Ir, with one Ir vacancy", "searched": {"PET-MAD": {"starts": 20, "forms": 4, "paths": 8}, "r²SCAN": {"forms": 2, "paths": 2}}, "forms": [{"form": "A", "Sn": {"neighbours_A": {"Ir": [2.68, 2.68, 2.68, 2.68, 2.76, 2.76, 2.85, 2.85, 2.85, 2.85, 2.92]}, "next_atom_beyond_those_A": 3.67, "Voronoi_volume_A3": 16.5, "from_the_nearest_Ir_site_A": 0.2, "Bader_charge_e": 1.15}, "emptiest_Ir_site_before_it_was_emptied": {"neighbours_A": {"Ir": [2.72, 2.72, 2.72, 2.72, 2.72, 2.72, 2.72, 2.72, 2.72, 2.72, 2.72, 2.72]}, "next_atom_beyond_those_A": 3.84, "Voronoi_volume_A3": 14.2}, "nearest_atom_to_that_site_now_A": 2.52, "Sn_to_that_A": 2.52, "over_the_lowest_form_eV": {"r²SCAN": 0.0}}, {"form": "B", "Sn": {"neighbours_A": {"Ir": [2.75, 2.76, 2.76, 2.76, 2.76, 2.77, 2.77, 2.77, 2.77, 2.77, 2.78, 2.78]}, "next_atom_beyond_those_A": 3.83, "Voronoi_volume_A3": 15.0, "from_the_nearest_Ir_site_A": 0.01, "Bader_charge_e": 1.18}, "emptiest_Ir_site_before_it_was_emptied": {"neighbours_A": {"Ir": [2.72, 2.72, 2.72, 2.72, 2.72, 2.72, 2.72, 2.72, 2.72, 2.72, 2.72, 2.72]}, "next_atom_beyond_those_A": 3.84, "Voronoi_volume_A3": 14.2}, "nearest_atom_to_that_site_now_A": 2.64, "Sn_to_that_A": 4.7, "over_the_lowest_form_eV": {"r²SCAN": 0.46}}], "lowest_form_over_the_lowest_state_of_Sn_here_eV": {"r²SCAN": 1.21, "PBEsol": 1.41, "RPBE": 1.12}, "main_hops": [{"hop": 1, "between_forms": ["A", "A"], "atoms_that_move_A": [["Sn", 2.32]], "Sn_at_the_top": {"neighbours_A": {"Ir": [2.5, 2.51, 2.51, 2.51]}, "next_atom_beyond_those_A": 3.02, "Voronoi_volume_A3": 18.4, "Bader_charge_e": 1.15}, "top_over_its_two_ends_eV": {"r²SCAN": [0.81, 0.81]}, "top_over_the_lowest_form_eV": {"r²SCAN": 0.81}}, {"hop": 2, "between_forms": ["A", "B"], "atoms_that_move_A": [["Ir", 2.61]], "Ir_at_the_top": {"neighbours_A": {"Ir": [2.48, 2.49, 2.49, 2.5, 2.87, 2.91, 2.94, 2.95]}, "next_atom_beyond_those_A": 3.42, "Voronoi_volume_A3": 17.7, "Bader_charge_e": 0.06}, "top_over_its_two_ends_eV": {"r²SCAN": [2.67, 2.21]}, "top_over_the_lowest_form_eV": {"r²SCAN": 2.67}}], "lowest_route_in_any_direction": {"hops_in_a_repeat": 7, "repeat_A": 2.72, "highest_hop": 2, "migration_barrier_eV": {"r²SCAN": 2.67, "PBEsol": 2.8, "RPBE": 2.5}}}, {"defect": "Sn as an interstitial, or on a site beside an interstitial Ir atom", "not_calculated": "The learned potential put this defect's forms, and any routes that it found, over 1 eV above another's."}], "at_the_boundary": [{"defect": "Sn on a site", "searched": {"PET-MAD": {"starts": 20, "forms": 4}, "r²SCAN": {"forms": 3}}, "forms": [{"form": "A", "Sn": {"height_A": 1.24, "neighbours_A": {"Ir": [2.59, 2.73, 2.73, 2.75, 2.77, 2.77, 2.77, 2.77, 2.81, 2.81, 2.82]}, "next_atom_beyond_those_A": 3.71, "Voronoi_volume_A3": 15.5, "from_the_nearest_Ir_site_A": 0.06, "Bader_charge_e": 1.16}, "over_the_lowest_form_eV": {"r²SCAN": 0.0}}, {"form": "B", "Sn": {"height_A": 0.0, "neighbours_A": {"Ir": [2.76, 2.76, 2.78, 2.78, 2.78, 2.78, 2.78, 2.78, 2.86, 2.86, 2.86, 2.87]}, "next_atom_beyond_those_A": 3.83, "Voronoi_volume_A3": 15.8, "from_the_nearest_Ir_site_A": 0.09, "Bader_charge_e": 1.15}, "over_the_lowest_form_eV": {"r²SCAN": 0.04}}], "lowest_form_over_the_lowest_state_of_Sn_here_eV": {"r²SCAN": 0.0, "PBEsol": 0.0, "RPBE": 0.0}}, {"defect": "Sn in place of Ir, with one Ir vacancy", "searched": {"PET-MAD": {"starts": 103, "forms": 88, "paths": 358}, "r²SCAN": {"forms": 12, "paths": 11, "further_tops_looked_at": 4}}, "forms": [{"form": "A", "Sn": {"height_A": 0.62, "neighbours_A": {"Ir": [2.6, 2.66, 2.66, 2.81, 2.81, 2.95, 2.95, 3.07, 3.26, 3.26]}, "next_atom_beyond_those_A": 3.32, "Voronoi_volume_A3": 18.9, "from_the_nearest_Ir_site_A": 0.68, "Bader_charge_e": 1.14}, "emptiest_Ir_site_before_it_was_emptied": {"height_A": 1.29, "neighbours_A": {"Ir": [2.58, 2.67, 2.67, 2.67, 2.67, 2.68, 2.72, 2.72, 2.76, 2.76, 2.8]}, "next_atom_beyond_those_A": 3.75, "Voronoi_volume_A3": 14.6}, "nearest_atom_to_that_site_now_A": 1.91, "Sn_to_that_A": 1.91, "over_the_lowest_form_eV": {"r²SCAN": 0.0}}, {"form": "B", "Sn": {"height_A": 0.06, "neighbours_A": {"Ir": [2.71, 2.72, 2.76, 2.77, 2.79, 2.81, 2.83, 2.83, 2.84, 2.85, 2.86]}, "next_atom_beyond_those_A": 3.81, "Voronoi_volume_A3": 16.8, "from_the_nearest_Ir_site_A": 0.09, "Bader_charge_e": 1.09}, "emptiest_Ir_site_before_it_was_emptied": {"height_A": 1.29, "neighbours_A": {"Ir": [2.58, 2.67, 2.67, 2.67, 2.67, 2.68, 2.72, 2.72, 2.76, 2.76, 2.8]}, "next_atom_beyond_those_A": 3.75, "Voronoi_volume_A3": 14.6}, "nearest_atom_to_that_site_now_A": 2.54, "Sn_to_that_A": 2.69, "over_the_lowest_form_eV": {"r²SCAN": 0.66}}, {"form": "C", "Sn": {"height_A": 0.0, "neighbours_A": {"Ir": [2.71, 2.71, 2.77, 2.77, 2.77, 2.77, 2.86, 2.86, 2.92, 2.93, 2.94]}, "next_atom_beyond_those_A": 3.7, "Voronoi_volume_A3": 17.5, "from_the_nearest_Ir_site_A": 0.2, "Bader_charge_e": 1.11}, "emptiest_Ir_site_before_it_was_emptied": {"height_A": 0.0, "neighbours_A": {"Ir": [2.72, 2.72, 2.74, 2.74, 2.74, 2.74, 2.76, 2.76, 2.76, 2.76, 2.8, 2.8]}, "next_atom_beyond_those_A": 3.9, "Voronoi_volume_A3": 15.0}, "nearest_atom_to_that_site_now_A": 2.54, "Sn_to_that_A": 2.54, "over_the_lowest_form_eV": {"r²SCAN": 0.7}}, {"form": "D", "Sn": {"height_A": 1.18, "neighbours_A": {"Ir": [2.56, 2.7, 2.7, 2.74, 2.74, 2.78, 2.83, 2.85, 2.86, 2.88]}, "next_atom_beyond_those_A": 3.56, "Voronoi_volume_A3": 17.0, "from_the_nearest_Ir_site_A": 0.18, "Bader_charge_e": 1.11}, "emptiest_Ir_site_before_it_was_emptied": {"height_A": 0.0, "neighbours_A": {"Ir": [2.72, 2.72, 2.74, 2.74, 2.74, 2.74, 2.76, 2.76, 2.76, 2.76, 2.8, 2.8]}, "next_atom_beyond_those_A": 3.9, "Voronoi_volume_A3": 15.0}, "nearest_atom_to_that_site_now_A": 2.59, "Sn_to_that_A": 2.59, "over_the_lowest_form_eV": {"r²SCAN": 0.81}}, {"form": "E", "Sn": {"height_A": 1.23, "neighbours_A": {"Ir": [2.58, 2.73, 2.74, 2.74, 2.75, 2.76, 2.78, 2.79, 2.8, 2.8, 2.81]}, "next_atom_beyond_those_A": 3.72, "Voronoi_volume_A3": 15.4, "from_the_nearest_Ir_site_A": 0.07, "Bader_charge_e": 1.14}, "emptiest_Ir_site_before_it_was_emptied": {"height_A": 1.29, "neighbours_A": {"Ir": [2.58, 2.67, 2.67, 2.67, 2.67, 2.68, 2.72, 2.72, 2.76, 2.76, 2.8]}, "next_atom_beyond_those_A": 3.75, "Voronoi_volume_A3": 14.6}, "nearest_atom_to_that_site_now_A": 2.5, "Sn_to_that_A": 3.69, "over_the_lowest_form_eV": {"r²SCAN": 0.91}}, {"form": "F", "Sn": {"height_A": 0.02, "neighbours_A": {"Ir": [2.75, 2.76, 2.76, 2.77, 2.77, 2.78, 2.79, 2.79, 2.85, 2.87, 2.88, 2.88]}, "next_atom_beyond_those_A": 3.78, "Voronoi_volume_A3": 15.8, "from_the_nearest_Ir_site_A": 0.11, "Bader_charge_e": 1.14}, "emptiest_Ir_site_before_it_was_emptied": {"height_A": 1.29, "neighbours_A": {"Ir": [2.58, 2.67, 2.67, 2.67, 2.67, 2.68, 2.72, 2.72, 2.76, 2.76, 2.8]}, "next_atom_beyond_those_A": 3.75, "Voronoi_volume_A3": 14.6}, "nearest_atom_to_that_site_now_A": 2.5, "Sn_to_that_A": 3.82, "over_the_lowest_form_eV": {"r²SCAN": 0.98}}], "lowest_form_over_the_lowest_state_of_Sn_here_eV": {"r²SCAN": 0.55, "PBEsol": 0.69, "RPBE": 0.46}, "main_hops": [{"hop": 1, "between_forms": ["D", "B"], "atoms_that_move_A": [["Sn", 2.51]], "Sn_at_the_top": {"height_A": 0.69, "neighbours_A": {"Ir": [2.47, 2.49, 2.51, 2.6, 2.92, 2.96, 2.97]}, "next_atom_beyond_those_A": 3.46, "Voronoi_volume_A3": 19.0, "Bader_charge_e": 1.12}, "top_over_its_two_ends_eV": {"r²SCAN": [0.82, 0.97]}, "top_over_the_lowest_form_eV": {"r²SCAN": 1.63}}, {"hop": 2, "between_forms": ["one that isn't listed", "E"], "atoms_that_move_A": [["Ir", 2.43]], "Ir_at_the_top": {"height_A": 0.07, "neighbours_A": {"Ir": [2.5, 2.56, 2.62, 2.76, 2.84, 3.06], "Sn": [2.97]}, "next_atom_beyond_those_A": 3.24, "Voronoi_volume_A3": 18.7, "Bader_charge_e": 0.03}, "top_over_the_lowest_form_eV": {"r²SCAN": 1.98}}, {"hop": 3, "between_forms": ["A", "E"], "atoms_that_move_A": [["Ir", 2.7], ["Sn", 1.85]], "Sn_at_the_top": {"height_A": 1.21, "neighbours_A": {"Ir": [2.54, 2.67, 2.7, 2.72, 2.74, 2.75, 2.79, 2.8, 2.81, 2.85, 2.95]}, "next_atom_beyond_those_A": 3.61, "Voronoi_volume_A3": 15.5, "Bader_charge_e": 1.16}, "top_over_its_two_ends_eV": {"r²SCAN": [1.99, 1.08]}, "top_over_the_lowest_form_eV": {"r²SCAN": 1.99}}, {"hop": 4, "between_forms": ["one that isn't listed", "one that isn't listed"], "atoms_that_move_A": [["Ir", 2.76]], "Ir_at_the_top": {"height_A": 0.72, "neighbours_A": {"Ir": [2.39, 2.48, 2.49]}, "next_atom_beyond_those_A": 2.79, "Voronoi_volume_A3": 18.4, "Bader_charge_e": 0.11}, "top_over_the_lowest_form_eV": {"r²SCAN": 2.95}}, {"hop": 5, "between_forms": ["B", "C"], "atoms_that_move_A": [["Ir", 2.79]], "Ir_at_the_top": {"height_A": 0.76, "neighbours_A": {"Ir": [2.41, 2.44, 2.51, 2.8, 2.84, 2.84], "Sn": [2.65]}, "next_atom_beyond_those_A": 3.39, "Voronoi_volume_A3": 18.3, "Bader_charge_e": -0.09}, "top_over_its_two_ends_eV": {"r²SCAN": [2.33, 2.29]}, "top_over_the_lowest_form_eV": {"r²SCAN": 2.99}}, {"hop": 6, "between_forms": ["F", "C"], "atoms_that_move_A": [["Ir", 2.78]], "Ir_at_the_top": {"height_A": 0.65, "neighbours_A": {"Ir": [2.38, 2.47, 2.52]}, "next_atom_beyond_those_A": 2.79, "Voronoi_volume_A3": 18.7, "Bader_charge_e": 0.04}, "top_over_its_two_ends_eV": {"r²SCAN": [2.03, 2.31]}, "top_over_the_lowest_form_eV": {"r²SCAN": 3.01}}], "lowest_route_along_[1-10]": {"hops_in_a_repeat": 5, "repeat_A": {"[1-10]": 2.72, "[33-2]": 0.0}, "highest_hop": 3, "migration_barrier_eV": {"r²SCAN": 1.99, "PBEsol": 2.1, "RPBE": 1.91}}, "lowest_route_along_[33-2]": {"hops_in_a_repeat": 12, "repeat_A": {"[1-10]": 1.36, "[33-2]": 4.51}, "highest_hop": 6, "migration_barrier_eV": {"r²SCAN": 3.01, "PBEsol": 3.16, "RPBE": 2.81}}}, {"defect": "Sn as an interstitial, or on a site beside an interstitial Ir atom", "not_calculated": "The learned potential put this defect's forms, and any routes that it found, over 1 eV above another's."}], "result": {"in the perfect crystal": {"carried_in_r²SCAN_by": "Sn in place of Ir, with one Ir vacancy", "activation_energy_eV": {"r²SCAN": 3.88, "PBEsol": 4.21, "RPBE": 3.62}}, "along [1-10]": {"carried_in_r²SCAN_by": "Sn in place of Ir, with one Ir vacancy", "activation_energy_eV": {"r²SCAN": 2.54, "PBEsol": 2.78, "RPBE": 2.37}}, "along [33-2]": {"carried_in_r²SCAN_by": "Sn in place of Ir, with one Ir vacancy", "activation_energy_eV": {"r²SCAN": 3.56, "PBEsol": 3.85, "RPBE": 3.27}}, "segregation_energy_eV_negative_if_bound": {"r²SCAN": -0.45, "PBEsol": -0.47, "RPBE": -0.43}, "easiest_top_over_the_lowest_state_in_the_perfect_crystal_eV": {"r²SCAN": 2.1, "PBEsol": 2.31, "RPBE": 1.94}, "easiest_direction_less_the_perfect_crystal_eV": {"r²SCAN": -1.34, "PBEsol": -1.43, "RPBE": -1.25}, "agreement": "The methods agree on the sign. In r²SCAN, PBEsol and RPBE the activation energy is lower along the boundary. They span 0.18 eV, or 13% of the largest.", "with_the_segregation_energy_counted": {"about": "That difference plus the segregation energy is the change in the activation energy of the flux of Sn, while it's dilute and in equilibrium with the perfect crystal. A strongly bound one soon fills its sites, and then gains less.", "easiest_direction_less_the_perfect_crystal_eV": {"r²SCAN": -1.78, "PBEsol": -1.9, "RPBE": -1.68}, "agreement": "The methods agree on the sign. In r²SCAN, PBEsol and RPBE that flux has a lower activation energy along the boundary. They span 0.22 eV, or 12% of the largest."}, "log10_rates": {"about": "The common logarithm of (kT/h) exp(−E/kT), per second, with that activation energy as E. The prefactor is assumed, and entropies and correlation are left out, so it may be off by a few powers of ten.", "at_100_C": {"easiest direction": {"r²SCAN": -21.4, "PBEsol": -24.7, "RPBE": -19.1, "spread": 5.6}, "perfect crystal": {"r²SCAN": -39.5, "PBEsol": -44.0, "RPBE": -36.0, "spread": 8.0}}, "at_400_C": {"easiest direction": {"r²SCAN": -5.9, "PBEsol": -7.7, "RPBE": -4.6, "spread": 3.1}, "perfect crystal": {"r²SCAN": -15.9, "PBEsol": -18.4, "RPBE": -14.0, "spread": 4.4}}}}, "structures": {"of": "Sn in place of Ir, with one Ir vacancy, at the boundary, relaxed in r²SCAN", "cell_A": [[9.5158, -4.5086, 0.0], [0.0, 9.0173, 0.0], [0.0, 0.0, 25.7641]], "boundary_at_z_A": 12.88, "symbols": "Ir Ir Ir Ir Ir Ir Ir Ir Ir Ir Ir Ir Ir Ir Ir Ir Ir Ir Ir Ir Ir Ir Ir Ir Ir Ir Ir Ir Ir Ir Ir Ir Ir Ir Ir Ir Ir Ir Ir Ir Ir Ir Ir Ir Ir Ir Ir Ir Ir Ir Ir Ir Ir Ir Ir Ir Ir Ir Ir Ir Ir Ir Ir Ir Ir Ir Ir Ir Ir Ir Ir Ir Ir Ir Ir Ir Ir Ir Ir Ir Ir Ir Ir Ir Ir Ir Ir Ir Ir Ir Ir Ir Ir Ir Ir Ir Ir Ir Ir Ir Ir Ir Ir Ir Ir Ir Ir Ir Ir Ir Ir Ir Ir Ir Ir Ir Ir Ir Ir Ir Ir Ir Ir Ir Ir Ir Ir Ir Ir Ir Ir Ir Ir Ir Ir Ir Ir Ir Ir Ir Ir Ir Ir Ir Ir Ir Ir Ir Ir Ir Ir Ir Sn", "lowest_form_A": [[0.68, 2.23, 0.0], [2.04, 0.2, 1.29], [2.04, 0.2, 24.47], [2.04, 6.74, 0.0], [3.4, 4.71, 1.29], [3.4, 4.71, 24.47], [3.4, 2.23, 0.0], [4.76, 0.2, 1.29], [4.76, 0.2, 24.47], [4.76, 6.74, 0.0], [6.12, 4.71, 1.29], [6.12, 4.71, 24.47], [6.12, 2.23, 0.0], [7.48, 0.2, 1.29], [7.48, 0.2, 24.47], [7.48, 6.74, 0.0], [8.84, 4.71, 1.29], [8.84, 4.71, 24.47], [8.84, 2.23, 0.0], [10.2, 0.2, 1.29], [10.2, 0.2, 24.47], [2.04, 2.67, 2.35], [0.68, 0.62, 3.56], [3.4, 3.07, 4.7], [2.04, 1.02, 5.87], [2.04, 3.48, 7.03], [0.69, 1.44, 8.19], [3.39, 3.89, 9.34], [2.04, 1.85, 10.55], [3.46, 2.24, 12.9], [2.04, 1.87, 15.21], [3.38, 3.9, 16.41], [0.69, 1.45, 17.58], [2.04, 3.49, 18.73], [2.04, 1.03, 19.89], [3.4, 3.07, 21.07], [0.68, 0.62, 22.21], [2.04, 2.67, 23.42], [3.4, 7.18, 2.34], [2.04, 5.13, 3.56], [4.76, 7.58, 4.7], [3.4, 5.53, 5.87], [3.4, 7.99, 7.02], [2.04, 5.95, 8.22], [4.75, 8.4, 9.33], [3.4, 6.35, 10.53], [3.41, 8.82, 11.59], [4.75, 6.77, 12.89], [3.42, 8.83, 14.18], [3.39, 6.33, 15.22], [4.75, 8.4, 16.44], [2.04, 5.95, 17.54], [3.4, 7.99, 18.74], [3.4, 5.53, 19.89], [4.76, 7.58, 21.06], [2.04, 5.13, 22.2], [3.4, 7.18, 23.42], [4.76, 2.67, 2.34], [3.4, 0.62, 3.56], [6.11, 3.07, 4.71], [4.76, 1.02, 5.87], [4.76, 3.48, 7.02], [3.4, 1.44, 8.19], [6.12, 3.89, 9.33], [4.74, 1.86, 10.54], [4.76, 4.29, 11.6], [6.13, 2.28, 12.88], [4.75, 4.3, 14.18], [4.74, 1.87, 15.24], [6.12, 3.9, 16.44], [3.39, 1.45, 17.58], [4.76, 3.49, 18.74], [4.76, 1.03, 19.9], [6.11, 3.07, 21.05], [3.4, 0.62, 22.21], [4.76, 2.67, 23.42], [6.12, 7.18, 2.35], [4.76, 5.13, 3.56], [7.48, 7.58, 4.71], [6.12, 5.53, 5.87], [6.12, 7.99, 7.02], [4.76, 5.94, 8.2], [7.48, 8.4, 9.33], [6.12, 6.35, 10.55], [6.11, 8.82, 11.59], [7.47, 6.79, 12.88], [6.12, 8.82, 14.18], [6.12, 6.35, 15.22], [7.48, 8.4, 16.44], [4.76, 5.94, 17.57], [6.12, 7.99, 18.75], [6.12, 5.53, 19.9], [7.49, 7.58, 21.05], [4.76, 5.13, 22.2], [6.12, 7.18, 23.42], [7.48, 2.67, 2.35], [6.12, 0.62, 3.56], [8.84, 3.07, 4.7], [7.48, 1.02, 5.87], [7.48, 3.48, 7.02], [6.11, 1.43, 8.2], [8.84, 3.89, 9.33], [7.48, 1.84, 10.55], [7.49, 4.3, 11.59], [8.85, 2.26, 12.89], [7.48, 4.31, 14.18], [7.48, 1.84, 15.22], [8.84, 3.89, 16.44], [6.11, 1.43, 17.57], [7.48, 3.48, 18.75], [7.48, 1.02, 19.9], [8.84, 3.07, 21.07], [6.12, 0.62, 22.2], [7.48, 2.67, 23.42], [8.84, 7.18, 2.35], [7.48, 5.13, 3.56], [10.2, 7.58, 4.7], [8.84, 5.54, 5.87], [8.83, 7.99, 7.02], [7.48, 5.94, 8.2], [10.21, 8.4, 9.34], [8.85, 6.36, 10.54], [8.83, 8.8, 11.6], [10.14, 6.74, 12.9], [8.85, 8.81, 14.18], [8.86, 6.38, 15.23], [10.22, 8.41, 16.41], [7.48, 5.94, 17.57], [8.84, 8.0, 18.74], [8.84, 5.53, 19.9], [10.2, 7.58, 21.07], [7.48, 5.13, 22.2], [8.84, 7.18, 23.42], [10.2, 2.67, 2.34], [8.84, 0.62, 3.56], [11.55, 3.07, 4.7], [10.2, 1.02, 5.87], [10.19, 3.48, 7.02], [8.84, 1.44, 8.2], [11.56, 3.89, 9.34], [10.19, 1.84, 10.53], [10.18, 4.31, 11.59], [11.56, 2.4, 12.9], [10.18, 4.32, 14.18], [10.21, 1.82, 15.22], [11.56, 3.9, 16.42], [8.84, 1.44, 17.57], [10.2, 3.48, 18.74], [10.2, 1.03, 19.89], [11.56, 3.07, 21.07], [8.84, 0.62, 22.2], [10.2, 2.67, 23.42], [2.04, 4.39, 12.26]], "top_of_the_easiest_route_A": [[0.68, 2.23, 0.0], [2.04, 0.2, 1.29], [2.04, 0.2, 24.47], [2.04, 6.74, 0.0], [3.4, 4.71, 1.29], [3.4, 4.71, 24.47], [3.4, 2.23, 0.0], [4.76, 0.2, 1.29], [4.76, 0.2, 24.47], [4.76, 6.74, 0.0], [6.12, 4.71, 1.29], [6.12, 4.71, 24.47], [6.12, 2.23, 0.0], [7.48, 0.2, 1.29], [7.48, 0.2, 24.47], [7.48, 6.74, 0.0], [8.84, 4.71, 1.29], [8.84, 4.71, 24.47], [8.84, 2.23, 0.0], [10.2, 0.2, 1.29], [10.2, 0.2, 24.47], [2.04, 2.67, 2.34], [0.68, 0.63, 3.56], [3.41, 3.08, 4.69], [2.05, 1.04, 5.86], [2.05, 3.5, 7.02], [0.7, 1.46, 8.2], [3.43, 3.92, 9.29], [2.09, 1.96, 10.61], [3.51, 2.1, 12.91], [2.03, 1.78, 15.23], [3.4, 3.86, 16.43], [0.66, 1.42, 17.58], [2.03, 3.47, 18.72], [2.03, 1.01, 19.89], [3.39, 3.06, 21.07], [0.68, 0.61, 22.2], [2.04, 2.67, 23.42], [3.4, 7.18, 2.34], [2.04, 5.14, 3.56], [4.77, 7.59, 4.7], [3.41, 5.55, 5.86], [3.41, 8.01, 7.01], [2.05, 5.97, 8.2], [4.79, 8.45, 9.31], [3.44, 6.44, 10.46], [3.44, 8.84, 11.57], [4.75, 6.76, 12.86], [3.38, 8.77, 14.17], [3.41, 6.34, 15.23], [4.74, 8.38, 16.44], [2.02, 5.92, 17.56], [3.38, 7.97, 18.75], [3.39, 5.52, 19.89], [4.75, 7.57, 21.07], [2.03, 5.12, 22.2], [3.4, 7.18, 23.42], [4.76, 2.67, 2.34], [3.4, 0.63, 3.56], [6.12, 3.08, 4.69], [4.77, 1.04, 5.86], [4.78, 3.5, 7.02], [3.42, 1.47, 8.18], [6.12, 3.92, 9.34], [4.77, 1.91, 10.54], [2.99, 4.37, 11.8], [6.15, 2.28, 12.86], [4.72, 4.28, 13.99], [4.74, 1.83, 15.21], [6.08, 3.87, 16.4], [3.39, 1.42, 17.57], [4.75, 3.47, 18.75], [4.75, 1.01, 19.9], [6.1, 3.06, 21.06], [3.39, 0.61, 22.21], [4.76, 2.67, 23.42], [6.13, 7.18, 2.34], [4.76, 5.14, 3.56], [7.5, 7.59, 4.71], [6.13, 5.55, 5.86], [6.14, 8.01, 7.01], [4.79, 5.98, 8.2], [7.49, 8.42, 9.32], [6.13, 6.34, 10.53], [6.13, 8.83, 11.58], [7.45, 6.75, 12.85], [6.08, 8.77, 14.16], [6.09, 6.31, 15.2], [7.44, 8.38, 16.44], [4.74, 5.92, 17.56], [6.1, 7.97, 18.75], [6.1, 5.52, 19.9], [7.47, 7.57, 21.06], [4.75, 5.12, 22.2], [6.12, 7.18, 23.42], [7.48, 2.67, 2.34], [6.12, 0.63, 3.56], [8.84, 3.08, 4.71], [7.49, 1.04, 5.86], [7.49, 3.5, 7.02], [6.14, 1.47, 8.18], [8.86, 3.9, 9.33], [7.47, 1.87, 10.54], [7.47, 4.32, 11.57], [8.86, 2.25, 12.85], [7.45, 4.27, 14.14], [7.45, 1.82, 15.22], [8.8, 3.89, 16.43], [6.1, 1.41, 17.57], [7.46, 3.47, 18.74], [7.46, 1.01, 19.9], [8.83, 3.06, 21.06], [6.11, 0.61, 22.21], [7.47, 2.67, 23.42], [8.84, 7.18, 2.35], [7.49, 5.14, 3.56], [10.21, 7.59, 4.7], [8.86, 5.55, 5.87], [8.86, 8.01, 7.03], [7.51, 5.95, 8.2], [10.22, 8.42, 9.34], [8.87, 6.38, 10.54], [8.84, 8.82, 11.58], [10.13, 6.72, 12.88], [8.75, 8.77, 14.16], [8.82, 6.33, 15.22], [10.15, 8.37, 16.48], [7.45, 5.92, 17.57], [8.81, 7.97, 18.76], [8.82, 5.52, 19.9], [10.19, 7.57, 21.06], [7.47, 5.12, 22.21], [8.84, 7.17, 23.42], [10.2, 2.68, 2.35], [8.84, 0.63, 3.56], [11.56, 3.08, 4.7], [10.21, 1.04, 5.87], [10.21, 3.5, 7.02], [8.85, 1.44, 8.2], [11.58, 3.93, 9.33], [10.22, 1.82, 10.54], [10.22, 4.33, 11.58], [11.59, 2.31, 12.82], [10.17, 4.27, 14.16], [10.15, 1.86, 15.24], [11.53, 3.85, 16.44], [8.81, 1.42, 17.57], [10.17, 3.46, 18.74], [10.18, 1.01, 19.89], [11.55, 3.06, 21.06], [8.83, 0.61, 22.2], [10.19, 2.67, 23.42], [1.91, 4.28, 14.1]]}, "run_times": ["search for forms and paths on the learned potential PET-MAD, 13 runs (107 to 154 atoms): 2 to 4,527 s each on 8 vCPUs (AMD EPYC, Intel Xeon).", "search for forms and paths on the learned potential PET-MAD, 2 runs (153 to 155 atoms): 1,154 to 5,730 s each on 16 vCPUs (AMD EPYC).", "force constants on the learned potential PET-MAD, from which DFT's optimiser starts, 10 runs (153 to 154 atoms): 50 to 220 s each on 8 vCPUs (AMD EPYC, Intel Xeon).", "r²SCAN relaxations of forms, paths and saddles in the DFT code, 12 runs (153 to 154 atoms): 21 to 129 s each on one H100.", "r²SCAN single point, with a search for lower electronic states, in the DFT code, 19 runs (107 to 154 atoms): 47 to 95 s each on one H100.", "PBEsol stresses of the perfect crystal, for its lattice, in the DFT code (1 atoms): 5 s on 16 vCPUs (AMD EPYC).", "PBEsol single point, with a search for lower electronic states, in the DFT code, 7 runs (153 to 154 atoms): 25 to 35 s each on one H100.", "RPBE stresses of the perfect crystal, for its lattice, in the DFT code (1 atoms): 5 s on 16 vCPUs (AMD EPYC).", "RPBE single point, with a search for lower electronic states, in the DFT code, 7 runs (153 to 154 atoms): 25 to 30 s each on one H100.", "r²SCAN single point, with a search for lower electronic states, in the DFT code, 2 runs (108 to 154 atoms): 49 to 67 s each on one H200.", "PBEsol single point, with a search for lower electronic states, in the DFT code (154 atoms): 23 s on one H200.", "RPBE single point, with a search for lower electronic states, in the DFT code (154 atoms): 34 s on one H200.", "r²SCAN relaxations of forms, paths and saddles in the DFT code, 5 runs (107 to 108 atoms): 376 to 874 s each on 8 vCPUs (AMD EPYC 9755).", "PBEsol single point, with a search for lower electronic states, in the DFT code, 4 runs (107 to 108 atoms): 214 to 252 s each on 8 vCPUs (AMD EPYC, AMD EPYC 9755).", "RPBE single point, with a search for lower electronic states, in the DFT code, 4 runs (107 to 108 atoms): 233 to 444 s each on 8 vCPUs (AMD EPYC, AMD EPYC 9755)."]}